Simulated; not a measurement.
{"material": "amorphous Mg₃₆Si₃₂Al₂₂Ti₁₀ oxide", "family": "silicate, aluminate and oxynitride glasses", "design": {"Al": 22, "Mg": 36, "Sr": 0, "La": 0, "Y": 0, "Sc": 0, "Ta": 0, "Ti": 10, "nitrogen": 0}, "nominal_atomic_percent": {"Mg": 14.23, "Si": 12.65, "Al": 8.7, "Ti": 3.95, "O": 60.47}, "method": "One small cell of this glass, which a learned potential quenched from the melt. r²SCAN in the DFT code relaxed the atoms without spin, in a cell whose volume the potential had set, and HSE06 was run on the result. A gap lies between a cell's highest filled and lowest empty levels at Γ, so tail and defect states count. The formation energy is from the elements' crystals and O₂ and N₂ molecules, with no correction. The quench is many orders of magnitude faster than any real melt's, and the glass has no hydrogen or pores, so a deposited film may be denser or lighter. This composition may crystallise or unmix when it is really melted.", "check_against_measurements": "None of these values has been checked against measurements.", "atoms_in_the_cell": {"Al": 8, "Mg": 11, "O": 49, "Si": 10, "Ti": 3}, "shows_crystalline_order": false, "formation_energy_ev_per_atom": -2.993, "r2scan_gap_ev": 2.886, "hse06_gap_ev": 4.291, "relaxation": {"converged": true, "steps": 5, "energy_change_ev": -0.103, "largest_force_left_ev_per_angstrom": 0.05}, "structure_from_the_learned_potential": {"cubic_cell_side_angstrom": 10.021, "positions_angstrom": {"Al": [[5.355, 8.227, 4.765], [2.697, 2.095, 3.088], [9.52, 6.422, 3.558], [5.573, 0.996, 2.222], [1.369, 1.226, 0.655], [9.56, 8.547, 0.743], [9.356, 5.084, 8.127], [1.269, 6.732, 5.776]], "Mg": [[7.769, 7.147, 6.069], [7.056, 2.092, 9.595], [3.897, 6.412, 0.152], [1.026, 4.468, 1.13], [9.038, 1.495, 2.535], [5.879, 8.82, 9.973], [4.249, 6.572, 6.954], [4.914, 4.114, 3.028], [0.745, 9.161, 3.13], [9.913, 9.267, 5.945], [5.617, 0.567, 6.76]], "O": [[5.769, 6.676, 9.524], [4.449, 2.266, 2.741], [9.293, 0.063, 4.119], [6.367, 2.488, 7.212], [9.494, 4.978, 2.37], [8.601, 8.662, 7.21], [2.011, 5.702, 10.011], [4.412, 9.623, 5.48], [1.561, 3.253, 6.774], [0.09, 1.142, 6.599], [8.051, 8.837, 9.878], [1.435, 2.588, 1.839], [7.022, 8.531, 4.22], [1.369, 1.679, 8.995], [4.137, 8.277, 0.644], [9.541, 7.733, 2.319], [8.451, 2.561, 1.04], [1.297, 6.085, 3.987], [0.673, 6.192, 7.582], [2.232, 0.626, 4.124], [8.384, 2.934, 4.719], [8.961, 3.602, 7.311], [8.141, 5.662, 4.543], [3.741, 5.354, 1.989], [7.16, 0.919, 3.019], [3.027, 7.203, 8.299], [8.207, 1.063, 8.335], [2.625, 0.804, 6.812], [2.4, 8.198, 2.554], [2.644, 3.519, 4.214], [4.284, 7.01, 4.095], [5.806, 7.353, 6.203], [0.695, 7.979, 9.585], [1.91, 8.524, 5.687], [2.792, 0.491, 1.383], [9.709, 7.395, 5.2], [4.766, 9.529, 2.821], [9.514, 4.765, 9.83], [2.726, 5.534, 6.003], [6.027, 4.131, 5.06], [7.254, 0.686, 5.665], [5.909, 0.835, 0.541], [6.897, 4.221, 2.707], [5.429, 4.958, 7.594], [4.028, 3.202, 6.373], [6.832, 4.257, 9.732], [6.217, 9.455, 8.169], [7.841, 5.962, 7.878], [0.119, 0.148, 1.366]], "Si": [[7.653, 10.004, 4.26], [1.403, 1.738, 7.39], [7.842, 9.478, 8.351], [6.527, 5.525, 8.731], [1.58, 6.821, 8.897], [2.673, 3.902, 5.785], [5.531, 3.681, 6.564], [7.51, 4.213, 4.248], [3.539, 9.15, 1.827], [2.805, 9.9, 5.482]], "Ti": [[2.913, 6.469, 3.155], [8.421, 2.105, 6.593], [8.235, 4.292, 1.152]]}}, "structure_relaxed_by_dft": {"cubic_cell_side_angstrom": 10.021, "positions_angstrom": {"Al": [[5.367, 8.224, 4.755], [2.698, 2.086, 3.086], [9.519, 6.402, 3.549], [5.568, 1.018, 2.231], [1.38, 1.216, 0.659], [9.555, 8.545, 0.733], [9.35, 5.092, 8.136], [1.278, 6.721, 5.768]], "Mg": [[7.776, 7.143, 6.095], [7.066, 2.09, 9.6], [3.906, 6.438, 0.142], [1.016, 4.471, 1.111], [9.055, 1.503, 2.567], [5.882, 8.862, 9.979], [4.263, 6.577, 6.966], [4.923, 4.138, 3.015], [0.733, 9.155, 3.12], [9.898, 9.241, 5.953], [5.624, 0.569, 6.762]], "O": [[5.766, 6.645, 9.517], [4.449, 2.288, 2.765], [9.289, 0.049, 4.111], [6.381, 2.489, 7.185], [9.478, 4.952, 2.368], [8.604, 8.654, 7.227], [2.014, 5.725, 0.007], [4.414, 9.615, 5.486], [1.587, 3.232, 6.812], [0.085, 1.138, 6.584], [8.04, 8.853, 9.88], [1.429, 2.585, 1.838], [7.016, 8.54, 4.199], [1.342, 1.655, 8.996], [4.152, 8.297, 0.633], [9.553, 7.721, 2.31], [8.476, 2.554, 1.051], [1.316, 6.109, 3.979], [0.665, 6.193, 7.586], [2.24, 0.615, 4.121], [8.353, 2.943, 4.729], [8.988, 3.587, 7.315], [8.132, 5.67, 4.535], [3.748, 5.386, 2.012], [7.155, 0.945, 3.04], [3.019, 7.21, 8.284], [8.217, 1.071, 8.337], [2.615, 0.779, 6.821], [2.397, 8.226, 2.511], [2.585, 3.49, 4.232], [4.238, 7.023, 4.14], [5.817, 7.331, 6.177], [0.701, 7.99, 9.58], [1.89, 8.529, 5.664], [2.834, 0.528, 1.369], [9.704, 7.376, 5.202], [4.767, 9.541, 2.821], [9.502, 4.783, 9.833], [2.717, 5.508, 6.031], [6.021, 4.175, 5.057], [7.291, 0.638, 5.694], [5.911, 0.868, 0.555], [6.896, 4.21, 2.701], [5.406, 4.938, 7.6], [4.041, 3.181, 6.336], [6.842, 4.221, 9.726], [6.224, 9.458, 8.171], [7.822, 5.936, 7.871], [0.132, 0.145, 1.38]], "Si": [[7.65, 10.01, 4.256], [1.394, 1.716, 7.394], [7.841, 9.485, 8.353], [6.518, 5.489, 8.736], [1.579, 6.826, 8.898], [2.666, 3.883, 5.79], [5.533, 3.691, 6.546], [7.497, 4.227, 4.239], [3.553, 9.172, 1.804], [2.807, 9.886, 5.477]], "Ti": [[2.913, 6.523, 3.135], [8.427, 2.104, 6.587], [8.235, 4.276, 1.152]]}}, "run_times": ["a learned potential's quench at 7 K/ps in LAMMPS, 4 melts to a run, 4 runs (400 to 402 atoms): 3,208 to 3,934 s each on 4 vCPUs (AMD EPYC, Intel Xeon).", "a learned potential's quench of 6 small cells in LAMMPS (81 atoms): 239 s on 4 vCPUs (AMD EPYC).", "r²SCAN relaxation, 6 runs (76 to 83 atoms): 26 to 110 s each on 16 vCPUs (AMD EPYC, Intel Xeon).", "r²SCAN single point, 6 runs (76 to 83 atoms): 6 to 19 s each on 16 vCPUs (AMD EPYC, Intel Xeon).", "HSE06 single point, 6 runs (76 to 83 atoms): 11 to 55 s each on 16 vCPUs (AMD EPYC, Intel Xeon)."]}